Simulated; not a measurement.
{"formula": "Sc10PdAg3", "space_group": "P6_3/mmc", "property": "Bader charges", "method": {"name": "r²SCAN, with Bader's analysis of the density", "program": "our DFT code", "known_error": "In our tests on over 100 crystals, our DFT code's and VASP's mean charges of an element differed by 0.01 e in the median, and by about 0.3 e at most, in perchlorates, where our DFT code's match a calculation with all the electrons."}, "notes": ["A Bader charge is not an oxidation state: in a salt it's usually smaller, and in an alloy it also counts how the atoms share the space.", "Our own script averages the atoms' charges, and gives any maximum of the density on a bond between two like atoms of a non-metal or metalloid to those atoms.", "Electrons between the atoms, as in an electride, count as an atom's unless the density has a maximum there."], "caution": "Some of these results are doubtful; see the notes after them.", "structure": {"cell": {"a": 8.855, "c": 8.998}, "sites": [["Sc", "2a", 0, 0, 0], ["Sc", "6h", 0.5428, 0.0856, 0.25], ["Sc", "12k", 0.2056, 0.4112, 0.0558], ["Pd", "2c", "1/3", "2/3", 0.25], ["Ag", "6h", 0.8844, 0.7688, 0.25]], "relaxed_in": "r²SCAN", "starting_structure": "a guess, made by putting other elements into another crystal's structure, and relaxing or resizing it with learned potentials"}, "values": {"mean_charges_e": {"Sc": null, "Pd": -3.04, "Ag": -2.29}, "mean_basin_volumes_Å3": {"Sc": 15.9, "Pd": 35.0, "Ag": 33.5}, "electrons_outside_the_atoms_per_formula_unit": null}, "ground_state": {"method": "r²SCAN", "program": "our DFT code", "energy_above_hull_meV_per_atom": 0, "magnetic_order": "none"}, "notes_on_the_results": {"notes": ["The density has maxima away from the nuclei, whose 1.25 electrons per formula unit belong to no atom.", "Some are so faint that a small change of the density could remove them. Sc has +1.12 e with them and about +0.99 without, so its charge is not settled.", "The basins leave out 4% of the cell, where the density is under 0.001 electrons per bohr³ or belongs to no atom."]}, "run_times": {"this_property": ["Our DFT code, r²SCAN single point with Bader charges (28 atoms, 6×6×6 k-mesh): 66 s on 16 vCPUs (Intel Xeon)."]}}